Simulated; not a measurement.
{"title": "Ordered monolayers of R–PO(OH)₂ (R = dodecyl) on bare Ni(111)", "method": "Plane-wave PAW DFT in VASP 6.6.1, at 0 K with no vibrations. rev-vdW-DF2 relaxed the structures, and r²SCAN+rVV10, optB88-vdW and BEEF-vdW are single points on those. The three vdW-DFs use VASP's recommended PAW datasets at 500 eV, and r²SCAN+rVV10 harder ones at 600 eV. The single points have real-space projectors, a dipole correction and on a metal a finer mesh of k-points than the relaxations. Smearing is Gaussian, of 0.15 eV on a metal and otherwise 0.03, and energies are extrapolated to none. At each density, rigid molecules with extended chains were packed from random starts, the learned potential PET-MAD-S with D3 relaxed and varied the best of those, and DFT relaxed the lowest few. The free molecule is the lowest of up to four conformers, with its chain extended. The face is a ferromagnet, with collinear spins.", "known_errors": "This kind of calculation missed our marks against measured monolayers, each of which was compared at its measured density, or else at the one with the lowest energy per molecule. For 33 layers the change of work function was off by 0.5 to 0.6 eV (69 to 87%, by the functional), mostly too negative, which is about as poor as guessing one value. Only 8 of those were measured from a clean face, and there rev-vdW-DF2 was off by 0.4 eV (56%). The tilts of 22 were off by 23° (109%), mostly too large. The thicknesses of 13 were off by 18%, and the densities of 18 by 19%, both mostly too small. The energies are unchecked. A second, harder search of 55 random layers found a packing over 0.1 eV lower for 3 of them, by up to 0.3 eV (16%). It moved their changes of work function, which depend strongly on the packing, by about 0.14 eV (12%) on average, and by up to 1.6 eV. Finer k-points moved 16 layers' energies by at most 0.02 eV (0.3% on average). The layer is a perfect crystal with at most three molecules in its cell, on a flat face. So small a cell can space the heads unevenly, which overstates a layer's crowding. A real layer has disordered chains, domains and pinholes, and may rebuild the face, as thiolates do on Cu, Ag and Au by binding adatoms. The search started from the stated form of the head, with acidic protons free to move, so another form may be lower. No barrier to forming the layer, or to its falling apart, was calculated. The energies leave out the entropy that a gas loses on binding, and any solvent, so they don't by themselves say which density forms. ", "face": {"name": "bare Ni(111)", "made": "The slab was cut from the bulk crystal, with 4 atomic layers. The lowest 2 are held at the bulk's places. It keeps the lattice constants of r²SCAN+rVV10, and was relaxed again in each layer's own cell."}, "molecule": {"formula": "C₁₂H₂₇O₃P", "smiles": "OP(=O)(O)CCCCCCCCCCCC", "R": "dodecyl"}, "equation": "R–PO(OH)₂ → RPO₃* + H₂", "notation": "* marks what is on the face, and a negative energy is downhill from the clean face and the gas. A tilt is from the face's normal, and the thickness runs from the clean face's highest atom to each molecule's highest, both other than H, and is averaged over the cell's molecules. The change of work function is that of the vacuum level over the face, against that under the slab. The change of moment is the whole cell's spin less the clean slab's, and is uncertain by about 0.2 μB, a third of a thiolate's.", "layers": [{"molecules_per_nm²": 4.81, "area_per_molecule_Å²": 20.8, "molecules_in_the_cell": 1, "k_points": "10×10, and 7×7 in r²SCAN+rVV10", "energy_of_the_equation_per_molecule_eV": {"rev-vdW-DF2": -1.63, "r²SCAN+rVV10": -2.28, "optB88-vdW": -2.18, "BEEF-vdW": -0.84}, "energy_per_area_in_rev-vdW-DF2_eV_per_nm²": -7.8, "change_of_work_function_eV": {"rev-vdW-DF2": -1.23, "r²SCAN+rVV10": -0.96, "optB88-vdW": -1.13, "BEEF-vdW": -0.98}, "change_of_moment_per_molecule_μB": {"rev-vdW-DF2": 0.7, "r²SCAN+rVV10": 0.1, "optB88-vdW": 0.7, "BEEF-vdW": 0.7}, "work_function_of_the_clean_slab_eV": {"rev-vdW-DF2": 5.38, "r²SCAN+rVV10": 5.0, "optB88-vdW": 5.39, "BEEF-vdW": 5.28}, "tilt_of_each_tail_degrees": [36], "thickness_Å": 15.2, "gauche_bonds_within_the_cell's_tails": 0, "each_molecule's_bonds_to_the_face_Å": ["O–Ni 1.96, O–Ni 1.98, O–Ni 1.99, O–Ni 2.01"], "packings_relaxed_with_the_potential": 75, "DFT's_other_packings_above_it_eV_per_molecule": [0.01, 0.01]}, {"molecules_per_nm²": 3.85, "area_per_molecule_Å²": 26.0, "molecules_in_the_cell": 1, "k_points": "7×10, and 5×8 in r²SCAN+rVV10", "energy_of_the_equation_per_molecule_eV": {"rev-vdW-DF2": -1.3, "r²SCAN+rVV10": -1.8, "optB88-vdW": -1.83, "BEEF-vdW": -0.74}, "energy_per_area_in_rev-vdW-DF2_eV_per_nm²": -5.0, "change_of_work_function_eV": {"rev-vdW-DF2": -0.72, "r²SCAN+rVV10": -0.34, "optB88-vdW": -0.64, "BEEF-vdW": -0.46}, "change_of_moment_per_molecule_μB": {"rev-vdW-DF2": 0.6, "r²SCAN+rVV10": 0.4, "optB88-vdW": 0.6, "BEEF-vdW": 0.6}, "work_function_of_the_clean_slab_eV": {"rev-vdW-DF2": 5.37, "r²SCAN+rVV10": 5.0, "optB88-vdW": 5.39, "BEEF-vdW": 5.28}, "tilt_of_each_tail_degrees": [46], "thickness_Å": 13.6, "gauche_bonds_within_the_cell's_tails": 0, "each_molecule's_bonds_to_the_face_Å": ["O–Ni 1.89, O–Ni 1.89, O–Ni 1.92"], "packings_relaxed_with_the_potential": 78, "DFT's_other_packings_above_it_eV_per_molecule": [0.0, 0.07]}, {"molecules_per_nm²": 3.21, "area_per_molecule_Å²": 31.2, "molecules_in_the_cell": 1, "k_points": "7×9, and 5×6 in r²SCAN+rVV10", "energy_of_the_equation_per_molecule_eV": {"rev-vdW-DF2": -1.66, "r²SCAN+rVV10": -2.2, "optB88-vdW": -2.17, "BEEF-vdW": -1.05}, "energy_per_area_in_rev-vdW-DF2_eV_per_nm²": -5.3, "change_of_work_function_eV": {"rev-vdW-DF2": -0.93, "r²SCAN+rVV10": -0.73, "optB88-vdW": -0.85, "BEEF-vdW": -0.71}, "change_of_moment_per_molecule_μB": {"rev-vdW-DF2": 0.4, "r²SCAN+rVV10": 0.4, "optB88-vdW": 0.4, "BEEF-vdW": 0.5}, "work_function_of_the_clean_slab_eV": {"rev-vdW-DF2": 5.38, "r²SCAN+rVV10": 5.02, "optB88-vdW": 5.38, "BEEF-vdW": 5.28}, "tilt_of_each_tail_degrees": [56], "thickness_Å": 11.5, "gauche_bonds_within_the_cell's_tails": 0, "each_molecule's_bonds_to_the_face_Å": ["O–Ni 1.96, O–Ni 1.96, O–Ni 2.01, O–Ni 2.02"], "packings_relaxed_with_the_potential": 80, "DFT's_other_packings_above_it_eV_per_molecule": [0.04, 0.04]}], "between_the_densities": {"molecules_per_nm²_with_the_lowest_energy_per_molecule": {"rev-vdW-DF2": 3.21, "r²SCAN+rVV10": 4.81, "optB88-vdW": 4.81, "BEEF-vdW": 3.21}, "one_density_is_within_0.05_eV_of_the_lowest_in_every_method": false, "energy_of_each_added_molecule_eV": {"from 3.21 to 3.85 per nm²": {"rev-vdW-DF2": 0.5, "r²SCAN+rVV10": 0.2, "optB88-vdW": -0.1, "BEEF-vdW": 0.8}, "from 3.85 to 4.81 per nm²": {"rev-vdW-DF2": -3.0, "r²SCAN+rVV10": -4.2, "optB88-vdW": -3.6, "BEEF-vdW": -1.2}}, "note": "An added molecule's energy is a small difference between two layers, which magnifies their errors several times."}, "structure_of_one_layer": {"molecules_per_nm²": 4.81, "cell_Å": [[-2.45, 4.244, 0.0], [-4.901, 0.0, 0.0], [0.0, 0.0, 42.0]], "atoms_Å": ["Ni -3.68 3.54 1.00 held", "Ni -2.45 2.83 3.00 held", "Ni -6.10 2.12 5.03", "Ni -4.90 1.39 7.11", "Ni -2.45 1.41 1.00 held", "Ni -1.23 0.71 3.00 held", "Ni -7.38 4.24 5.02", "Ni -6.18 3.54 6.95", "Ni -6.13 3.54 1.00 held", "Ni -4.90 2.83 3.00 held", "Ni -3.67 2.12 5.04", "Ni -2.41 1.47 7.02", "Ni -4.90 1.41 1.00 held", "Ni -3.68 0.71 3.00 held", "Ni -4.90 4.26 5.01", "Ni -3.75 3.51 7.08", "O -1.97 -0.95 8.91", "P -2.81 0.28 9.34", "O -2.12 1.61 8.99", "O -4.23 0.24 8.61", "C -3.18 0.10 11.09", "C -4.13 1.16 11.66", "C -4.58 0.77 13.07", "C -5.53 1.76 13.73", "C -5.99 1.31 15.11", "C -6.94 2.28 15.81", "C -7.38 1.79 17.19", "C -8.32 2.75 17.92", "C -8.74 2.24 19.30", "C -9.67 3.19 20.05", "C -10.08 2.68 21.43", "C -10.98 3.64 22.19", "H -3.64 -0.90 11.15", "H -2.23 0.06 11.64", "H -5.00 1.27 10.99", "H -3.62 2.14 11.67", "H -3.69 0.63 13.72", "H -5.07 -0.22 13.02", "H -5.05 2.75 13.80", "H -6.42 1.91 13.08", "H -5.10 1.15 15.75", "H -6.48 0.32 15.03", "H -7.83 2.45 15.18", "H -6.44 3.27 15.91", "H -6.48 1.61 17.82", "H -7.87 0.80 17.08", "H -7.82 3.73 18.03", "H -9.22 2.93 17.30", "H -7.84 2.04 19.91", "H -9.25 1.26 19.18", "H -9.16 4.17 20.16", "H -10.57 3.39 19.44", "H -10.59 1.70 21.31", "H -9.17 2.47 22.02", "H -11.28 3.24 23.17", "H -10.47 4.60 22.37", "H -11.90 3.86 21.62"]}, "run_times": ["rev-vdW-DF2 relaxation of a molecule in VASP, with the learned potential PET-MAD-S choosing the steps, 4 runs (43 atoms): 391 to 605 s each on 32 vCPUs (AMD EPYC, Intel Xeon).", "single points of a molecule in VASP, in rev-vdW-DF2, optB88-vdW, BEEF-vdW (43 atoms): 412 s on 32 vCPUs (AMD EPYC).", "single points of a molecule in VASP, in r²SCAN+rVV10 (43 atoms): 683 s on 32 vCPUs (AMD EPYC).", "rev-vdW-DF2 relaxation of a molecule in VASP, with the learned potential PET-MAD-S choosing the steps (2 atoms): 160 s on 8 vCPUs (AMD EPYC).", "single points of a molecule in VASP, in rev-vdW-DF2, optB88-vdW, BEEF-vdW (2 atoms): 206 s on 8 vCPUs (AMD EPYC).", "single points of a molecule in VASP, in r²SCAN+rVV10 (2 atoms): 183 s on 8 vCPUs (AMD EPYC).", "search over packings with the learned potential PET-MAD-S and D3, 3 runs (57 to 65 atoms): 278 to 480 s each on 16 vCPUs (AMD EPYC, Intel Xeon).", "rev-vdW-DF2 relaxation in VASP, with the learned potential PET-MAD-S choosing the steps, 9 runs (57 to 65 atoms): 4,229 to 9,975 s each on 32 vCPUs (AMD EPYC, Intel Xeon).", "rev-vdW-DF2 relaxation in VASP, with the learned potential PET-MAD-S choosing the steps, 6 runs (16 to 24 atoms): 1,600 to 2,595 s each on 16 vCPUs (AMD EPYC).", "single points in VASP, in rev-vdW-DF2, optB88-vdW, BEEF-vdW, with spin, 6 runs (16 to 65 atoms): 3,227 to 7,261 s each on 32 vCPUs (AMD EPYC, Intel Xeon).", "single points in VASP, in r²SCAN+rVV10, with spin, 6 runs (16 to 65 atoms): 5,152 to 14,520 s each on 32 vCPUs (AMD EPYC, Intel Xeon)."]}